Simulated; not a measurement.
{"material": "I4₁/a ZrGeO₄(001) on R-3 NiTiO₃(10-11)", "family": "junctions of semiconductors and insulators", "design": {"substrate": "NiTiO3", "film": "ZrGeO4", "fit": 1}, "method": "One abrupt interface between two stoichiometric slabs in vacuum, at 0 K, with the film strained to the substrate. Indices are on the axes of each space group's standard setting. Each crystal was relaxed beforehand in r²SCAN+rVV10 in VASP. The learned potential PET-MAD ranked its faces and endings, and with D3 chose the arrangement, and but for magnetic metals and some other magnets set the film's thinning and inner displacements and each slab's far face, which DFT holds as they are. r²SCAN+rVV10 in our DFT code (PAW, 480 eV, dipole correction) relaxed up to 6 Å on each side of the interface, and the same atoms of each slab alone, for up to three pairs of endings. The values are those of the pair with the highest work of separation less the cost of its two cuts, which is the potential's less what the bare slabs gain in DFT. Band edges are those of the unstrained bulk crystals in HSE06, plus any spin–orbit shift from r²SCAN in VASP, lined up by the atoms' potentials in each slab's middle, and followed to the interface along any field there.", "check_against_measurements": {"summary": "The valence offsets were compared with published measurements on 103 pairs, whatever face was measured, and the conduction offsets on 40, many of them derived from measured gaps. They were 0.91 and 0.93 eV off (root mean square). Half of the valence offsets were within 0.38 eV, but 19 missed by over 1 eV, and the worst by 3.9 eV. Sorted afterwards, those with a face that is said to be made neutral by a partly filled plane, or with a warning of a field, did no better than predicting no change, and those with a gap of over 6 eV were about 1.2 eV off. The work and the dipole are unchecked. About a fifth of the library was added after this comparison: most of its magnets, ordered alloys and semimetals, every crystal of over 24 atoms, and those with Pr, Nd or a noble gas.", "properties": {"valence offset": {"bar": "missed, with a mean error in a change of 0.92 eV, against a bar of 0.35 and 1.76 for predicting no change", "least_change_taken_as_resolved": "0.95 eV"}, "conduction offset": {"bar": "missed, with a mean error in a change of 0.70 eV, against a bar of 0.35 and 1.42 for predicting no change", "least_change_taken_as_resolved": "0.95 eV"}}}, "known_limit": "Our DFT code often warns that a k-mesh, which is shifted off Γ, lacks the crystal's symmetry. For 107 bulk crystals with that warning, the HSE06 gaps were within 0.1 eV of VASP's. Its effect on the slabs is untested.", "warnings": ["HSE06 can miss a magnet's gap by over 1 eV. It makes those of iron(III)'s and chromium(III)'s oxides too wide, and those of manganese(II)'s compounds too narrow.", "Nothing tests how far the two crystals would react in time, or whether this interface could be grown. Other faces, endings or oxygen contents can give very different values."], "substrate": {"formula": "NiTiO3", "space_group": "R-3", "lattice_lengths_A": [5.018, 5.018, 13.658], "face": "(10-11)", "cells_in_the_ending": 1, "outer_planes_before_relaxing": "O₂, Ni₂ at 0.4 Å, O₂ at 0.8 Å, Ti₂ at 1.2 Å", "on_the_relaxed_bare_face": "each element's outermost atom lies at a depth of 0.0 Å for O, 0.5 Å for Ni and 1.2 Å for Ti", "hse06_gap_eV": 4.17, "r2scan_rvv10_gap_without_spin_orbit_coupling_eV": 2.34, "spin_orbit_coupling_included": false, "bare_ionisation_energy_eV": 7.37, "bare_electron_affinity_eV": 3.2}, "film": {"formula": "ZrGeO4", "space_group": "I4_1/a", "lattice_lengths_A": [4.869, 4.869, 10.553], "face": "(001)", "cells_in_the_ending": 1, "outer_planes_before_relaxing": "O₂, ZrGe at 0.9 Å, O₂ at 1.7 Å, O₂ at 2.6 Å", "on_the_relaxed_bare_face": "each element's outermost atom lies at a depth of 0.0 Å for O, 0.7 Å for Ge and 1.0 Å for Zr", "note": "The lattice lengths are the unstrained crystal's, and the bare levels the strained film's.", "hse06_gap_eV": 5.82, "r2scan_rvv10_gap_without_spin_orbit_coupling_eV": 4.63, "spin_orbit_coupling_included": true, "bare_ionisation_energy_eV": 8.81, "bare_electron_affinity_eV": 2.99}, "fit": "2 cells of ZrGeO₄(001) on 1 of NiTiO₃(10-11), with [100] along [1-210], in 48.0 Å² and 184 atoms; the film is strained by +3.1% and −1.9% in the plane and −0.2% along its normal", "values": {"valence_offset_eV": -0.98, "conduction_offset_eV": 0.68, "work_of_separation_J_per_m2": 1.3, "shortest_distance_across_A": 1.87, "interface_dipole_eV": 0.47, "alignment": "straddling (type I), with the lower conduction edge in NiTiO₃ and the higher valence edge in NiTiO₃"}, "standard_errors": {}, "definitions": {"valence_offset_eV": "The film's valence edge less the substrate's.", "conduction_offset_eV": "The film's conduction edge less the substrate's.", "work_of_separation_J_per_m2": "The energy to part the interface into two relaxed slabs, with the film still strained.", "shortest_distance_across_A": "The shortest distance between an atom of the substrate and one of the film.", "interface_dipole_eV": "How far joining raises the film's levels against the substrate's, from where a common vacuum level puts them."}, "search": ["the learned potential PET-MAD, with D3's dispersion, relaxed 32 placings, and has a work of separation of 1.45 J/m² for this one", "NiTiO₃ ends, before relaxing and in one cell of its face, in O₂, Ni₂ at 0.4 Å, O₂ at 0.8 Å, Ti₂ at 1.2 Å", "ZrGeO₄ ends, before relaxing and in one cell of its face, in O₂, ZrGe at 0.9 Å, O₂ at 1.7 Å, O₂ at 2.6 Å", "the potential has no spin, and was given Mg in place of Ni"], "other_endings": [], "bonding": "shortest distance across 1.87 Å (O–Ni, the film's atom first); contacts within 1.17 times their covalent radii and 0.7 Å of both atoms' shortest: O–Ni 6.3 per nm² at 1.87–2.07 Å, Ge–O 2.1 per nm² at 1.94 Å, Zr–O 2.1 per nm² at 2.13 Å", "magnetism": ["bulk NiTiO₃ is antiferromagnetic, with 1.6 µB on Ni, which came lowest from 8 collinear starts in VASP's r²SCAN before it was relaxed, by 3 meV for each magnetic atom; longer and non-collinear orders weren't tried, and the real crystal's may differ", "in our DFT code's spheres, which differ from VASP's, its magnetic atoms nearest the interface have 1.6 µB on Ni, against 1.5 µB on Ni at the bare face; inside the slab they have 1.6 µB on Ni", "NiTiO₃'s cells are counted as magnetic ones, and its slab's moments needn't cancel", "with spins started as in the bulk, the joined cell has 0.0 µB, and its parts 0.0"], "moments_of_the_structures_atoms_bohr_magnetons": [-0.05, 0.05, 1.55, -1.55, -0.03, 0.03, -0.02, 0.02, -0.1, 0.1, -0.1, 0.1, -0.03, 0.03, -0.07, 0.07, 1.63, -1.63, -0.07, 0.07, -0.08, 0.08, 1.62, -1.62, -0.07, 0.07, -0.04, 0.04, -0.07, 0.07, -0.07, 0.07, -0.04, 0.04, -0.07, 0.07, 1.62, -1.62, -0.07, 0.07, -0.07, 0.07, 1.62, -1.62, -0.07, 0.07, -0.04, 0.04, -0.07, 0.07, -0.07, 0.07, -0.04, 0.04, -0.07, 0.07, 1.62, -1.62, -0.07, 0.07, -0.07, 0.07, 1.61, -1.62, -0.07, 0.07, -0.05, 0.04, -0.07, 0.07, -0.07, 0.07, -0.05, 0.04, -0.07, 0.08, 1.62, -1.62, -0.07, 0.07, -0.07, 0.07, 1.62, -1.62, -0.07, 0.06, -0.03, 0.04, -0.06, 0.06, -0.09, 0.07, -0.03, 0.04, -0.03, 0.03, 1.6, -1.57, -0.06, 0.05, 0.0, 0.0, -0.0, -0.0, 0.0, -0.0, -0.0, 0.0, -0.0, -0.0, -0.0, 0.0, -0.0, -0.0, -0.0, 0.0, 0.0, 0.0, 0.0, -0.0, -0.0, -0.0, 0.0, 0.0, -0.0, -0.0, 0.0, 0.0, 0.0, 0.0, -0.0, 0.0, -0.0, 0.0, 0.0, 0.0, 0.0, 0.0, 0.0, -0.0, 0.05, 0.05, 0.0, 0.0, 0.0, 0.0, 0.0, -0.0, 0.0, 0.0, -0.0, -0.0, 0.0, -0.0, -0.0, -0.0, -0.0, 0.0, 0.0, -0.0, -0.0, -0.0, -0.0, -0.0, -0.0, -0.0, 0.0, -0.0, 0.0, -0.0, -0.0, -0.0, 0.0, -0.0, -0.0, 0.0, -0.0, -0.0, -0.0, -0.0, 0.0, -0.0, -0.06, 0.0], "structure": {"cell_A": [[5.018, 0.0, 0.0], [0.0, 9.555, 0.0], [0.0, 0.0, 53.76]], "symbols": "O O Ni Ni O O Ti Ti O O O O Ti Ti O O Ni Ni O O O O Ni Ni O O Ti Ti O O O O Ti Ti O O Ni Ni O O O O Ni Ni O O Ti Ti O O O O Ti Ti O O Ni Ni O O O O Ni Ni O O Ti Ti O O O O Ti Ti O O Ni Ni O O O O Ni Ni O O Ti Ti O O O O Ti Ti O O Ni Ni O O O O Zr Ge O O O O Zr Ge O O O O Zr Ge O O O O Zr Ge O O O O Zr Ge O O O O Zr Ge O O O O Zr Ge O O O O Zr Ge O O O O Zr Ge O O O O Zr Ge O O O O Zr Ge O O O O Zr Ge O O O O Zr Ge O O O O Zr Ge O O", "substrate_atoms": 100, "positions_from_the_learned_potential_A": [[4.3, 8.55, 7.31], [1.79, 3.77, 7.31], [0.1, 2.92, 7.79], [2.6, 7.7, 7.8], [1.17, 6.28, 8.22], [3.68, 1.5, 8.22], [4.94, 0.02, 8.57], [2.43, 4.79, 8.57], [1.71, 9.02, 8.87], [4.22, 4.24, 8.87], [3.42, 6.62, 9.24], [0.91, 1.85, 9.24], [0.05, 5.93, 9.67], [2.56, 1.15, 9.67], [4.03, 9.26, 10.11], [1.52, 4.48, 10.11], [0.01, 3.15, 10.62], [2.52, 7.93, 10.62], [0.72, 7.11, 10.96], [3.23, 2.33, 10.96], [1.82, 0.2, 11.44], [4.33, 4.98, 11.44], [2.53, 4.12, 11.83], [0.02, 8.9, 11.83], [3.49, 7.52, 12.35], [0.98, 2.74, 12.35], [2.51, 1.38, 12.69], [5.02, 6.16, 12.69], [4.2, 0.67, 13.07], [1.69, 5.44, 13.07], [0.82, 7.9, 13.51], [3.33, 3.12, 13.51], [2.51, 7.19, 13.89], [0.0, 2.41, 13.89], [1.54, 1.05, 14.26], [4.05, 5.82, 14.26], [2.51, 4.51, 14.74], [5.02, 9.28, 14.74], [3.23, 8.41, 15.11], [0.72, 3.63, 15.11], [4.3, 1.48, 15.61], [1.79, 6.25, 15.61], [0.0, 5.38, 15.98], [2.51, 0.6, 15.98], [0.97, 8.84, 16.46], [3.48, 4.06, 16.46], [5.02, 2.7, 16.84], [2.51, 7.48, 16.84], [1.69, 1.98, 17.21], [4.2, 6.76, 17.21], [3.33, 9.22, 17.65], [0.82, 4.44, 17.65], [0.0, 8.5, 18.03], [2.51, 3.73, 18.03], [4.05, 2.36, 18.4], [1.54, 7.14, 18.4], [5.02, 5.82, 18.88], [2.51, 1.05, 18.88], [0.72, 0.17, 19.25], [3.23, 4.95, 19.25], [1.79, 2.79, 19.76], [4.3, 7.57, 19.76], [2.51, 6.7, 20.13], [0.0, 1.92, 20.13], [3.48, 0.6, 20.6], [0.97, 5.38, 20.6], [2.51, 4.02, 20.98], [5.02, 8.79, 20.98], [4.2, 3.3, 21.35], [1.69, 8.08, 21.35], [0.82, 0.98, 21.79], [3.33, 5.76, 21.79], [2.51, 0.27, 22.17], [5.02, 5.05, 22.18], [1.54, 3.69, 22.53], [4.06, 8.46, 22.53], [2.5, 7.1, 23.05], [5.0, 2.32, 23.04], [3.19, 1.47, 23.39], [0.7, 6.24, 23.43], [4.31, 4.12, 23.89], [1.79, 8.88, 23.87], [0.02, 8.05, 24.3], [2.51, 3.3, 24.28], [0.93, 1.94, 24.79], [3.51, 6.75, 24.8], [5.01, 5.29, 25.2], [2.48, 0.51, 25.15], [1.59, 4.54, 25.68], [4.14, 9.33, 25.6], [3.27, 2.19, 25.92], [0.92, 6.97, 26.0], [4.96, 1.44, 26.25], [2.68, 6.41, 26.37], [3.85, 4.92, 26.55], [1.47, 0.16, 26.6], [0.28, 8.32, 27.35], [2.23, 3.34, 27.11], [0.42, 2.36, 27.7], [3.55, 7.44, 27.65], [4.61, 7.55, 46.45], [1.75, 0.34, 46.45], [3.18, 8.72, 45.51], [0.67, 1.56, 45.72], [4.42, 0.67, 44.8], [1.94, 7.22, 44.8], [2.03, 0.0, 43.76], [4.32, 7.89, 43.76], [3.17, 6.34, 42.93], [0.67, 8.72, 42.98], [1.52, 7.44, 42.1], [4.83, 0.46, 42.1], [2.32, 0.44, 41.18], [4.03, 7.45, 41.17], [0.67, 1.56, 40.32], [3.18, 8.72, 40.29], [1.84, 7.91, 39.44], [4.51, 9.54, 39.45], [4.52, 7.15, 38.54], [1.84, 0.74, 38.54], [0.67, 8.73, 37.67], [3.18, 1.56, 37.7], [4.03, 0.28, 36.81], [2.32, 7.61, 36.81], [4.83, 7.61, 35.91], [1.52, 0.28, 35.91], [3.18, 8.72, 35.06], [0.67, 1.56, 35.03], [4.35, 0.74, 34.18], [2.01, 7.15, 34.18], [2.02, 0.01, 33.19], [4.32, 7.92, 33.25], [3.13, 6.36, 32.43], [0.64, 8.76, 32.42], [1.45, 7.42, 31.64], [4.83, 0.44, 31.49], [2.24, 0.33, 30.17], [3.91, 7.46, 30.47], [0.71, 1.59, 29.68], [3.1, 8.54, 29.25], [1.47, 7.69, 28.86], [4.43, 0.11, 28.66], [4.61, 2.77, 46.45], [1.75, 5.12, 46.45], [3.18, 3.95, 45.51], [0.67, 6.34, 45.72], [4.42, 5.45, 44.8], [1.94, 2.44, 44.8], [2.03, 4.78, 43.76], [4.32, 3.11, 43.76], [3.17, 1.56, 42.93], [0.67, 3.95, 42.98], [1.52, 2.66, 42.1], [4.83, 5.23, 42.1], [2.32, 5.22, 41.18], [4.03, 2.67, 41.17], [0.67, 6.33, 40.32], [3.18, 3.95, 40.29], [1.84, 3.13, 39.44], [4.51, 4.76, 39.45], [4.52, 2.37, 38.54], [1.84, 5.52, 38.54], [0.67, 3.95, 37.67], [3.18, 6.34, 37.7], [4.03, 5.06, 36.81], [2.32, 2.83, 36.81], [4.83, 2.83, 35.91], [1.52, 5.06, 35.91], [3.18, 3.95, 35.06], [0.67, 6.34, 35.03], [4.35, 5.52, 34.18], [2.01, 2.37, 34.18], [2.01, 4.76, 33.28], [4.38, 3.08, 33.3], [3.24, 1.54, 32.37], [0.71, 3.87, 32.46], [1.61, 2.63, 31.55], [4.78, 5.16, 31.67], [2.32, 5.24, 30.67], [4.19, 2.66, 30.7], [0.59, 6.31, 30.01], [3.37, 4.02, 29.92], [2.25, 3.11, 28.99], [4.62, 4.87, 29.05]], "relaxed_positions_A": [[4.3, 8.55, 7.31], [1.79, 3.77, 7.31], [0.1, 2.92, 7.79], [2.6, 7.7, 7.8], [1.17, 6.28, 8.22], [3.68, 1.5, 8.22], [4.94, 0.02, 8.57], [2.43, 4.79, 8.57], [1.71, 9.02, 8.87], [4.22, 4.24, 8.87], [3.42, 6.62, 9.24], [0.91, 1.85, 9.24], [0.05, 5.93, 9.67], [2.56, 1.15, 9.67], [4.03, 9.26, 10.11], [1.52, 4.48, 10.11], [0.01, 3.15, 10.62], [2.52, 7.93, 10.62], [0.72, 7.11, 10.96], [3.23, 2.33, 10.96], [1.82, 0.2, 11.44], [4.33, 4.98, 11.44], [2.53, 4.12, 11.83], [0.02, 8.9, 11.83], [3.49, 7.52, 12.35], [0.98, 2.74, 12.35], [2.51, 1.38, 12.69], [5.02, 6.16, 12.69], [4.2, 0.67, 13.07], [1.69, 5.44, 13.07], [0.82, 7.9, 13.51], [3.33, 3.12, 13.51], [2.51, 7.19, 13.89], [0.0, 2.41, 13.89], [1.54, 1.05, 14.26], [4.05, 5.82, 14.26], [2.51, 4.51, 14.74], [5.02, 9.28, 14.74], [3.23, 8.41, 15.11], [0.72, 3.63, 15.11], [4.3, 1.48, 15.61], [1.79, 6.25, 15.61], [0.0, 5.38, 15.98], [2.51, 0.6, 15.98], [0.97, 8.84, 16.46], [3.48, 4.06, 16.46], [5.02, 2.7, 16.84], [2.51, 7.48, 16.84], [1.69, 1.98, 17.21], [4.2, 6.76, 17.21], [3.33, 9.22, 17.65], [0.82, 4.44, 17.65], [0.0, 8.5, 18.03], [2.51, 3.73, 18.03], [4.05, 2.36, 18.4], [1.54, 7.14, 18.4], [5.02, 5.82, 18.88], [2.51, 1.05, 18.88], [0.72, 0.17, 19.25], [3.23, 4.95, 19.25], [1.79, 2.79, 19.76], [4.3, 7.57, 19.76], [2.51, 6.7, 20.13], [0.0, 1.92, 20.13], [3.48, 0.6, 20.6], [0.97, 5.38, 20.6], [2.51, 4.02, 20.98], [5.02, 8.79, 20.98], [4.2, 3.3, 21.35], [1.69, 8.08, 21.35], [0.82, 0.98, 21.79], [3.33, 5.76, 21.79], [2.51, 0.27, 22.17], [5.02, 5.06, 22.19], [1.54, 3.69, 22.55], [4.06, 8.46, 22.55], [2.51, 7.15, 23.02], [5.0, 2.37, 23.01], [3.23, 1.47, 23.39], [0.72, 6.24, 23.44], [4.27, 4.12, 23.89], [1.78, 8.87, 23.88], [0.03, 7.99, 24.3], [2.5, 3.21, 24.26], [0.94, 1.91, 24.73], [3.49, 6.77, 24.78], [5.01, 5.28, 25.18], [2.49, 0.51, 25.14], [1.59, 4.5, 25.6], [4.18, 9.34, 25.59], [3.27, 2.22, 25.93], [0.91, 6.96, 26.01], [4.99, 1.46, 26.22], [2.69, 6.43, 26.37], [3.83, 4.94, 26.56], [1.52, 0.17, 26.62], [0.26, 8.38, 27.28], [2.19, 3.4, 27.1], [0.45, 2.38, 27.69], [3.59, 7.46, 27.67], [4.61, 7.55, 46.42], [1.75, 0.34, 46.43], [3.18, 8.72, 45.48], [0.67, 1.56, 45.7], [4.42, 0.67, 44.77], [1.94, 7.22, 44.77], [2.03, 0.0, 43.73], [4.32, 7.89, 43.73], [3.18, 6.33, 42.9], [0.67, 8.72, 42.95], [1.52, 7.44, 42.07], [4.83, 0.46, 42.07], [2.32, 0.44, 41.15], [4.03, 7.45, 41.15], [0.67, 1.56, 40.29], [3.18, 8.72, 40.26], [1.84, 7.91, 39.42], [4.52, 9.54, 39.42], [4.52, 7.15, 38.51], [1.84, 0.74, 38.51], [0.67, 8.72, 37.64], [3.18, 1.56, 37.67], [4.03, 0.28, 36.78], [2.32, 7.61, 36.78], [4.83, 7.61, 35.89], [1.52, 0.28, 35.88], [3.18, 8.72, 35.03], [0.67, 1.56, 35.0], [4.35, 0.74, 34.15], [2.01, 7.15, 34.16], [2.02, 0.01, 33.17], [4.33, 7.92, 33.24], [3.13, 6.37, 32.38], [0.64, 8.76, 32.4], [1.44, 7.42, 31.6], [4.83, 0.45, 31.47], [2.25, 0.33, 30.14], [3.9, 7.47, 30.46], [0.73, 1.58, 29.64], [3.11, 8.54, 29.21], [1.47, 7.69, 28.8], [4.46, 0.12, 28.66], [4.61, 2.77, 46.42], [1.75, 5.12, 46.43], [3.18, 3.95, 45.48], [0.67, 6.33, 45.7], [4.42, 5.45, 44.77], [1.94, 2.44, 44.77], [2.03, 4.78, 43.73], [4.32, 3.11, 43.73], [3.18, 1.56, 42.9], [0.67, 3.95, 42.95], [1.52, 2.66, 42.07], [4.83, 5.23, 42.07], [2.32, 5.22, 41.15], [4.03, 2.67, 41.15], [0.67, 6.33, 40.29], [3.18, 3.95, 40.26], [1.84, 3.13, 39.42], [4.52, 4.76, 39.42], [4.52, 2.37, 38.51], [1.84, 5.52, 38.51], [0.67, 3.95, 37.64], [3.18, 6.33, 37.67], [4.03, 5.06, 36.78], [2.32, 2.83, 36.78], [4.83, 2.83, 35.89], [1.52, 5.06, 35.88], [3.18, 3.94, 35.03], [0.67, 6.33, 35.0], [4.35, 5.52, 34.15], [2.01, 2.37, 34.16], [2.01, 4.76, 33.25], [4.38, 3.08, 33.27], [3.25, 1.55, 32.33], [0.7, 3.88, 32.42], [1.62, 2.64, 31.51], [4.77, 5.17, 31.63], [2.32, 5.24, 30.63], [4.2, 2.67, 30.68], [0.57, 6.34, 29.95], [3.39, 4.03, 29.88], [2.27, 3.08, 28.95], [4.64, 4.87, 29.02]], "largest_force_eV_per_A": 0.073}, "run_times": ["structure search with the learned potential PET-MAD and D3 (184 atoms): 467 s on 16 vCPUs (AMD EPYC).", "r²SCAN+rVV10 potentials and edges of a bulk crystal in our DFT code, 2 runs (12 to 20 atoms): 6 to 50 s each on 16 vCPUs (AMD EPYC, Intel Xeon).", "HSE06 band edges of a bulk crystal in our DFT code (20 atoms): 26 s on 60 vCPUs (Intel Xeon).", "HSE06 band edges of a bulk crystal in our DFT code (12 atoms): 14 s on 16 vCPUs (AMD EPYC).", "r²SCAN+rVV10 relaxation of a slab in our DFT code, 3 runs (84 to 184 atoms): 68 to 1,359 s each on 16 vCPUs (AMD EPYC, Intel Xeon).", "r²SCAN+rVV10 single point of a slab in our DFT code, 3 runs (84 to 184 atoms): 28 to 336 s each on 16 vCPUs (AMD EPYC, Intel Xeon)."]}